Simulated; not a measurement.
{"reaction": "CrO2Cl2 + AlH(CH3)2 → CrH(O)2Cl + Al(CH3)2Cl", "what": "Exchange of ligands in the gas: Cl on Cr changes places with H on the Al of AlH(CH3)2.", "about": "One reaction of two uncharged molecules in the gas. The first is a precursor for atomic layer or chemical vapour deposition, a fragment of one or the product of its earlier exchanges, and the other a co-reactant, etchant, by-product or radical that it may meet. Such reactions run where doses overlap, and are only analogues of those on a surface. The reaction was listed by rule, so the same pair may react faster in another way, and its molecules may never have been made. Each is taken as a monomer, though some, such as BH3 and many of Al's, dimerise. Formulas show which atoms are joined, and no multiple bonds.", "method": {"program": "PySCF 2.15.1, in Gaussian basis sets with density fitting. Elements beyond Kr have scalar-relativistic core potentials, and lighter ones no relativity.", "search": "The learned potential OrbMol-v2 searched each molecule's shapes, conformers and spins. It sought the path from random guesses with the bonds half made, and by drawing the free molecules together, and followed each saddle down on both sides. Isomers of one complex are taken to interconvert freely.", "structures": "The lowest few forms of each molecule and the lowest path's saddles were relaxed in ωB97X-D3(BJ), in def2-TZVP with def2-SVP on C and H. So were that path's intermediates, and the reactants' complex and the deepest one where the potential binds them by over 34 kJ/mol, in one whole spin. That functional also gave the harmonic vibrations (by finite differences), the dipoles, the Mayer bond orders and the Hirshfeld charges, whose free atoms are spherical, spin-restricted Hartree–Fock ones.", "energies": "Single points on those structures in def2-TZVPD, with no counterpoise correction. ωB97M-V is the main method, and each molecule has the spin that is lowest in it. Open shells are unrestricted, and so is a singlet saddle, pair's complex or molecule with a partly filled d shell, where ωB97X-D3(BJ) finds that lower. Those states were tested for stability only in that functional, from which the others start. The d⁰ molecules of Cr, Ru and Os were tested too, unless a doubt says otherwise, but are taken as open shells only where all four functionals prefer that by 8 kJ/mol or more, since exact exchange favours it. Other singlet molecules are restricted and untested. r²SCAN has no exact exchange, and usually puts barriers too low. Spin–orbit coupling is left out, but for the levels of free O, OH and halogen atoms, which are from separate first-order PBE0 runs in our DFT code.", "CCSD(T)": "On restricted Hartree–Fock orbitals with a frozen core, in def2-TZVPP, plus MP2's change on going to def2-QZVPP. It isn't extrapolated to a complete basis. Transition metals' outer s and p shells, and the d shells of Ga to Br and In to I, are correlated in these valence bases with no counterpoise correction, which overbinds their saddles and complexes (by up to 26 kJ/mol, or 39%, in a few tests in MP2).", "thermal_terms": "Ideal gases at 1 bar, of rigid rotors with unscaled harmonic vibrations, each in one conformer. The entropy of modes under about 100 cm⁻¹ is damped by Grimme's formula. All the methods share these terms.", "rates": "Transition-state theory from the free reactants over each saddle, with Eckart's tunnelling. That is in series with their meeting, as hard spheres 5 Å across, and with the products' parting, by detailed balance with such a meeting (or for a single product, with its falling apart at kT/h). They're forward rates, in the limit of high pressure, with any complex in a steady state. An error of 10 kJ/mol changes one eightfold at 300 °C. The shared entropies' error can be tenfold too, and isn't in the spread."}, "known_errors": ["Against measurements on small molecules, ωB97M-V missed three of our five marks. Its reaction enthalpies are off by 7 kJ/mol on average (8%) in 27 cases with no transition metal, which passed, and by 20 (24%) in 14 with one, which missed. Its 16 rates of abstraction are off threefold on average, which passed. Its 12 other rates are off twentyfold, and their changes between like cases by 106%, which missed. The worst are its only two of transition metals: Ti(NMe2)4 with NH3 is ten million times too slow, for no known reason, and Fe(CO)4 with H2, which changes spin, 20,000 times too fast. Its 20 activation energies are off by 7 kJ/mol (42%), which missed. In that order CCSD(T), which lacks that Ti case, is off by 6%, 16%, elevenfold, eightfold and 21%. Four more cases have no calculated rate. Nearly all the rates are of silanes and germanes, and none is of Mo, W, Ru, Rh or Ir, nor of an exchange between centres, a silylation, an addition to an oxo or a transfer of O.", "In 47 random cases with a rate, most of them small, a separate search from other random starts gave one over ten times higher in 1 (2%), by 300,000 times, and over ten times lower in 2.", "DFT refines only the potential's lowest saddle for a stage, unless that fails. "], "molecules": {"CrO2Cl2": {"spin": "singlet", "reacting_bonds": ["Cr–Cl 2.11 Å, order 1.05"], "charges_e": ["Cr +0.70"], "dipole_D": 0.34, "symmetry_number": 2}, "AlH(CH3)2": {"spin": "singlet", "reacting_bonds": ["Al–H 1.59 Å, order 0.94"], "charges_e": ["Al +0.55"], "dipole_D": 0.75, "symmetry_number": 2}, "CrH(O)2Cl": {"spin": "singlet", "reacting_bonds": ["Cr–H 1.55 Å, order 0.83"], "charges_e": ["Cr +0.69"], "dipole_D": 0.98, "symmetry_number": 1}, "Al(CH3)2Cl": {"spin": "singlet", "reacting_bonds": ["Al–Cl 2.11 Å, order 1.14"], "charges_e": ["Al +0.58"], "dipole_D": 2.18, "symmetry_number": 2}}, "reaction_enthalpy_at_298_K_kJ_mol": {"ωB97M-V": -99.0, "PW6B95-D3(BJ)": -83.0, "PBE0-D3(BJ)": -81.2, "r²SCAN-D4": -66.4, "CCSD(T)": -90.0, "range": "32.6 kJ/mol, 39% of their mean size", "signs": "agree"}, "of_which_zero_point_kJ_mol": 2.4, "reaction_entropy_at_298_K_J_mol_K": 11.4, "ωB97M-V_reaction_free_energy_at_1_bar_kJ_mol": {"100 °C": -103.2, "200 °C": -104.3, "300 °C": -105.3, "400 °C": -106.2}, "paths": [{"whole_spin": "singlet", "tries": 128, "path": "The lowest found. A lower one may exist.", "stages": [{"saddle_between": "the reactants' complex and an intermediate with both the old and the new bonds, by descents in DFT", "imaginary_mode_cm-1": "55i", "enthalpy_over_the_free_reactants_at_298_K_kJ_mol": {"ωB97M-V": -17.2, "PW6B95-D3(BJ)": -21.4, "PBE0-D3(BJ)": -20.7, "r²SCAN-D4": -23.6, "CCSD(T)": -17.8, "range": "6.4 kJ/mol, 32% of their mean size", "signs": "agree"}, "of_which_zero_point_kJ_mol": 4.5, "entropy_at_298_K_J_mol_K": -168.9, "parting": ["Cr–Cl 2.16 Å, order 0.91", "Al–H 1.60 Å, order 0.88"], "forming": ["Cr–H 2.88 Å, order 0.07", "Al–Cl 2.62 Å, order 0.22"], "charge_on_the_first_reactants_atoms_e": 0.16, "structure_Å": "Cr 0.00 0.00 0.00; Cl -0.07 -0.84 1.99; Cl 1.47 1.50 0.04; O -1.32 0.64 -0.41; O 0.41 -1.04 -1.04; Al -1.55 -2.85 1.20; C -0.08 -4.11 0.91; H -0.46 -5.07 0.51; H 0.45 -4.35 1.85; H 0.66 -3.73 0.19; C -2.69 -2.92 2.79; H -3.45 -3.72 2.69; H -2.11 -3.15 3.70; H -3.23 -1.98 2.96; H -2.06 -2.02 -0.06"}, {"no_saddle_in_DFT": "The potential has one between an intermediate with both the old and the new bonds and the products' complex. DFT converged no saddle from it.", "electronic_energy_of_the_potentials_saddle_over_the_free_reactants_kJ_mol": {"ωB97M-V": -104.8, "PW6B95-D3(BJ)": -104.8, "PBE0-D3(BJ)": -101.9, "r²SCAN-D4": -97.6, "range": "7.2 kJ/mol, 7% of their mean size", "signs": "agree"}}], "lowest_complexes_found": [{"what": "an intermediate with both the old and the new bonds", "enthalpy_over_the_free_reactants_at_298_K_kJ_mol": {"ωB97M-V": -105.1, "PW6B95-D3(BJ)": -104.9, "PBE0-D3(BJ)": -105.8, "r²SCAN-D4": -98.0, "range": "7.8 kJ/mol, 8% of their mean size", "signs": "agree"}, "entropy_at_298_K_J_mol_K": -162.3, "parting": ["Cr–Cl 2.41 Å, order 0.61", "Al–H 1.79 Å, order 0.26"], "forming": ["Cr–H 1.62 Å, order 0.61", "Al–Cl 2.22 Å, order 0.71"], "other_bonds_between_the_two": ["Cr–Al 2.98 Å, order 0.19"], "charge_on_the_first_reactants_atoms_e": -0.1}]}], "rates": {"°C": [100, 200, 300, 400], "log10_rate_constant_cm3_per_molecule_and_s": {"ωB97M-V": [-12.9, -13.3, -13.5, -13.7], "PW6B95-D3(BJ)": [-12.3, -12.8, -13.1, -13.3], "PBE0-D3(BJ)": [-12.4, -12.9, -13.2, -13.4], "r²SCAN-D4": [-12.0, -12.6, -12.9, -13.2], "CCSD(T)": [-12.8, -13.2, -13.5, -13.6], "range": [0.9, 0.7, 0.6, 0.5]}, "ωB97M-V_log10_chance_per_collision": [-3.4, -3.9, -4.2, -4.3], "ωB97M-V_limited_at_300_°C_by": "a saddle", "ωB97M-V_tunnelling_factor_at_the_highest_saddle": [1.0, 1.0, 1.0, 1.0]}, "doubts": ["Some of these results are doubtful; see the notes after them."], "notes_on_the_results": {"doubts": ["In ωB97X-D3(BJ) CrH(O)2Cl has a singlet form at least 148 kJ/mol lower, in which a new H–O bond has formed and a ligand has left the Cr, so it may not last.", "A stage of the singlet path has no saddle in DFT, and its rate takes that stage to be no bottleneck.", "Its highest saddle lies below the free reactants in electronic energy, where transition-state theory overstates the rate. No barrier was sought on the way into the complex before it."]}, "run_times": ["search over shapes, conformers and spins, with the learned potential OrbMol-v2, 4 runs (5 to 10 atoms): 15 to 28 s each on 4 vCPUs (AMD EPYC).", "ωB97X-D3(BJ) relaxations and vibrations, and single points in four functionals, in PySCF, 4 runs (5 atoms): 128 to 1,545 s each on 8 vCPUs (AMD EPYC, Intel Xeon).", "ωB97X-D3(BJ) relaxations and vibrations, and single points in four functionals, in PySCF, 2 runs (10 atoms): 106 to 141 s each on 4 vCPUs (AMD EPYC).", "search for a reaction's path, with the learned potential OrbMol-v2, 2 runs (15 atoms): 360 to 454 s each on 16 vCPUs (AMD EPYC).", "ωB97X-D3(BJ) saddle search and vibrations, and single points in four functionals, in PySCF, 2 runs (15 atoms): 4,628 to 14,357 s each on 8 vCPUs (AMD EPYC, Intel Xeon).", "ωB97X-D3(BJ) relaxation of a complex, in PySCF (15 atoms): 1,575 s on 8 vCPUs (AMD EPYC).", "ωB97X-D3(BJ) relaxation of a complex, its vibrations, and single points in four functionals, in PySCF (15 atoms): 1,835 s on 8 vCPUs (AMD EPYC).", "CCSD(T) in a triple-zeta basis, and MP2 in that and a quadruple-zeta one, in PySCF (15 atoms): 5,664 s on 32 vCPUs (Intel Xeon).", "CCSD(T) in a triple-zeta basis, and MP2 in that and a quadruple-zeta one, in PySCF, 3 runs (5 to 10 atoms): 167 to 375 s each on 8 vCPUs (AMD EPYC).", "CCSD(T) in a triple-zeta basis, and MP2 in that and a quadruple-zeta one, in PySCF (10 atoms): 158 s on 4 vCPUs (AMD EPYC)."]}